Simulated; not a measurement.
{"formula": "FrAgNpSe3", "space_group": "Cmcm", "property": "orbital make-up of the electronic states", "method": {"name": "r²SCAN+rVV10, with Löwdin's projections of the states", "program": "our DFT code", "known_error": "In our tests on 61 crystals, our DFT code and VASP agreed within 0.05 eV on a centre and 1 point on a share nine times in ten, but another choice of orbitals often changes a share by 10 to 60% of itself, and typically moves a centre by 0.1 eV, or by 0.3 for an early metal's d and 0.7 for a metal's p."}, "notes": ["Our DFT code projects the states on free atoms' orbitals, made orthogonal by Löwdin's method, and our own script averages over energy, so counts and shares are approximate.", "A shell's centre is the mean energy of the middle 80% of its filled states, over all its element's atoms, and its marks are the means around their 10% and 90% points. Its count includes its share of the bonds, so a formally empty shell has one too.", "Energies are from the valence-band top, and states are counted down to −12 eV, or −17 for Np 6d and Se 4p. A shell may have gaps between its marks, so its centre is a mean and needn't be a level. Weight in a distant band can pull a mark far out, and the centre too.", "In reality the 5f states of Np are much changed by spin–orbit coupling and by correlation, which are left out, so their figures are only a rough guide.", "The shares of the highest filled and the lowest empty state are means over any states that are degenerate with them. Those within 0.3 eV can differ, since a flatter band nearby can outweigh that state.", "The rest of the states lies in shells that aren't named, such as most elements' outer s, or in no orbital, as between the atoms. Most metals' empty p shells aren't projected on, so their neighbours' counts and shares take in part of that weight.", "The d shell of Np is wide enough to take in part of the neighbours' states, so its weight in the filled states can be too high.", "These states are calculated without spin–orbit coupling, which would split Se 4p.", "The remaining notes are on the crystal's structure and ground state.", "Nearly all the compounds of Fr from which the hull is built are copies of like elements' compounds, so a missing competing phase is likelier than usual.", "A partly filled 5f shell has several states in r²SCAN, and a calculation can end in one that is up to 0.1 eV per atom above the lowest, with another gap and another ranking of the magnetic orders.", "The ground state's moments on neptunium are the spins alone, without the orbital moments that spin–orbit coupling brings. The real moments on neptunium, and their order, may be quite different, or they may vanish.", "r²SCAN puts the filled 5f levels of neptunium too high and the empty ones too low, so the real gap may be much wider than r²SCAN's.", "With spin–orbit coupling a gap in r²SCAN+rVV10 is usually too narrow, so it needn't be nearer the real one than the gap without.", "r²SCAN+rVV10 can choose the wrong magnetic order, or give one to a crystal that really has none."], "caution": "The crystal's structure or ground state is in some doubt; see the notes after the results.", "values": {"filled_shells": {"Ag 4d": {"electrons_per_atom": 9.8, "centre_eV": -3.68, "lower_mark_eV": -4.3, "upper_mark_eV": -1.5}, "Np 6d": {"electrons_per_atom": 2.3, "centre_eV": null, "lower_mark_eV": null, "upper_mark_eV": -1.1}, "Np 5f": {"electrons_per_atom": 4.0, "centre_eV": -0.74, "lower_mark_eV": -1.6, "upper_mark_eV": -0.2}, "Se 4p": {"electrons_per_atom": 4.6, "centre_eV": -1.91, "lower_mark_eV": -4.0, "upper_mark_eV": -0.4}}, "shares_within_0.3_eV_of_the_valence_band_top_percent": {"Se 4p": 49, "Np 5f": 37, "Ag 4d": 9, "Np 6d": 2, "the rest": 3}, "shares_within_0.3_eV_of_the_conduction_band_bottom_percent": {"Np 5f": 82, "Se 4p": 11, "Np 6d": 3, "Ag 4d": 1, "the rest": 3}, "shares_of_the_highest_filled_state_percent": {"Se 4p": 46, "Np 5f": 43, "Ag 4d": 9, "the rest": 2}, "shares_of_the_lowest_empty_state_percent": {"Np 5f": 86, "Se 4p": 6, "Np 6d": 5, "Ag 4d": 1, "the rest": 2}}, "structure": {"cell": {"a": 4.241, "b": 15.947, "c": 10.857}, "sites": [["Fr", "4c", 0, 0.255, 0.25], ["Ag", "4c", 0, 0.5418, 0.25], ["Np", "4a", 0, 0, 0], ["Se", "4c", 0, 0.9429, 0.25], ["Se", "8f", 0, 0.3821, 0.5389]], "relaxed_in": "r²SCAN+rVV10", "starting_structure": "a guess, made by putting other elements into another crystal's structure, with its cell estimated from like compounds, by learned potentials and a fit to DFT's volumes"}, "ground_state": {"method": "r²SCAN+rVV10", "program": "our DFT code", "energy_above_hull_meV_per_atom": 0, "magnetic_order": "antiferromagnetic"}, "notes_on_the_results": {"notes": ["Part of Np 6d lies far down, among the s bands, which pull its lower mark down to −12.1 eV, and can pull its centre too, which comes out at −3.56 eV, so neither is given as a value.", "The remaining notes are on the crystal's structure and ground state.", "The ground state's band edges weren't searched for again with spin–orbit coupling, so its gap with that may be too wide."]}, "run_times": {"this_property": ["Our DFT code, r²SCAN+rVV10 single point with density of states (24 atoms, 36 k-points, 245-point k-mesh for the density of states, spin-polarised): 5.4 min on 16 vCPUs (Intel Xeon)."]}}